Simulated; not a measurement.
{"series": "Paramagnetic pairs with a vacancy of Si in orthorhombic Si₂N₂O, at the charge -1", "what_changes": "its partner (a small v is a vacancy)", "about": "These values are gathered from the members' own records, and the series may have further members that aren't given here. A pair of members is compared in the methods that have both. The methods disagree on it if two put it in opposite orders, each by more than any stated margin, and it's otherwise too close to tell if one is within that margin. Signs are counted likewise. A percentage is null where the mean size is within the margin. Agreement between methods doesn't show that they're right.", "quantities": [{"quantity": "the principal hyperfine coupling of ¹⁴N, for the shell and along the axis where it's largest in HSE06, in MHz", "methods_and_checks": ["These are calculated by DFT in VASP, in HSE06, a dielectric-dependent PBE0, r²SCAN and PBEsol, all at HSE06's static structure, with no spin–orbit coupling. Even in the hybrids, a small isotropic part can be off by tens of per cent or more for that reason, as each record's tests on radicals show. Each cell has one k-point. For the same spin density a coupling goes as 1/S. Against measured couplings, HSE06's median error in size was 7% for nuclei other than transition-metal guests' own, which passed our check, and 39% for those, which missed it: d³ and d⁵ ions were too small, and the d⁷ and d⁸ ions of Co, Ni and Cu too large."], "members": [{"member": "F_O, S = 1", "HSE06": 62.0, "DD-PBE0": 63.9, "r²SCAN": 71.0, "PBEsol": 49.8}, {"member": "v_O, S = 1/2", "HSE06": 123.0, "DD-PBE0": 127.0, "r²SCAN": 139.0, "PBEsol": 95.8}], "agreement": {"margin": 1.0, "all methods": {"on_each_member's_sign": {"agree": 2, "disagree": 0}, "on_each_pair's_order": {"agree": 1, "disagree": 0}}, "DD-PBE0 against HSE06": {"on_each_member's_sign": {"agree": 2, "disagree": 0}, "on_each_pair's_order": {"agree": 1, "disagree": 0}, "mean_difference": 2.95, "mean_absolute_difference_as_percent_of_the_mean_size": 3.2, "mean_absolute_difference_in_changes_between_members_as_percent_of_their_mean_size": 3.4}, "r²SCAN against HSE06": {"on_each_member's_sign": {"agree": 2, "disagree": 0}, "on_each_pair's_order": {"agree": 1, "disagree": 0}, "mean_difference": 12.5, "mean_absolute_difference_as_percent_of_the_mean_size": 13.5, "mean_absolute_difference_in_changes_between_members_as_percent_of_their_mean_size": 11.5}, "PBEsol against HSE06": {"on_each_member's_sign": {"agree": 2, "disagree": 0}, "on_each_pair's_order": {"agree": 1, "disagree": 0}, "mean_difference": -19.7, "mean_absolute_difference_as_percent_of_the_mean_size": 21.3, "mean_absolute_difference_in_changes_between_members_as_percent_of_their_mean_size": 24.6}}}, {"quantity": "the principal hyperfine coupling of ¹⁷O, for the shell and along the axis where it's largest in HSE06, in MHz", "methods_and_checks": ["These are calculated by DFT in VASP, in HSE06, a dielectric-dependent PBE0, r²SCAN and PBEsol, all at HSE06's static structure, with no spin–orbit coupling. Even in the hybrids, a small isotropic part can be off by tens of per cent or more for that reason, as each record's tests on radicals show. Each cell has one k-point. For the same spin density a coupling goes as 1/S. Against measured couplings, HSE06's median error in size was 7% for nuclei other than transition-metal guests' own, which passed our check, and 39% for those, which missed it: d³ and d⁵ ions were too small, and the d⁷ and d⁸ ions of Co, Ni and Cu too large."], "members": [{"member": "F_O, S = 1", "HSE06": -4.15, "DD-PBE0": -4.28, "r²SCAN": -4.4, "PBEsol": -3.49}, {"member": "v_O, S = 1/2", "HSE06": 3.52, "DD-PBE0": 3.51, "r²SCAN": 3.89, "PBEsol": 3.64}], "agreement": {"margin": 1.0, "all methods": {"on_each_member's_sign": {"agree": 2, "disagree": 0}, "on_each_pair's_order": {"agree": 1, "disagree": 0}}, "DD-PBE0 against HSE06": {"on_each_member's_sign": {"agree": 2, "disagree": 0}, "on_each_pair's_order": {"agree": 1, "disagree": 0}, "mean_difference": -0.07, "mean_absolute_difference_as_percent_of_the_mean_size": 1.8, "mean_absolute_difference_in_changes_between_members_as_percent_of_their_mean_size": 1.6}, "r²SCAN against HSE06": {"on_each_member's_sign": {"agree": 2, "disagree": 0}, "on_each_pair's_order": {"agree": 1, "disagree": 0}, "mean_difference": 0.06, "mean_absolute_difference_as_percent_of_the_mean_size": 8.1, "mean_absolute_difference_in_changes_between_members_as_percent_of_their_mean_size": 8.1}, "PBEsol against HSE06": {"on_each_member's_sign": {"agree": 2, "disagree": 0}, "on_each_pair's_order": {"agree": 1, "disagree": 0}, "mean_difference": 0.39, "mean_absolute_difference_as_percent_of_the_mean_size": 10.2, "mean_absolute_difference_in_changes_between_members_as_percent_of_their_mean_size": 7.0}}}, {"quantity": "the principal hyperfine coupling of ²⁹Si, for the shell and along the axis where it's largest in HSE06, in MHz", "methods_and_checks": ["These are calculated by DFT in VASP, in HSE06, a dielectric-dependent PBE0, r²SCAN and PBEsol, all at HSE06's static structure, with no spin–orbit coupling. Even in the hybrids, a small isotropic part can be off by tens of per cent or more for that reason, as each record's tests on radicals show. Each cell has one k-point. For the same spin density a coupling goes as 1/S. Against measured couplings, HSE06's median error in size was 7% for nuclei other than transition-metal guests' own, which passed our check, and 39% for those, which missed it: d³ and d⁵ ions were too small, and the d⁷ and d⁸ ions of Co, Ni and Cu too large."], "members": [{"member": "F_O, S = 1", "HSE06": 18.4, "DD-PBE0": 19.3, "r²SCAN": 18.5, "PBEsol": 14.9}, {"member": "v_O, S = 1/2", "HSE06": 35.4, "DD-PBE0": 37.3, "r²SCAN": 35.5, "PBEsol": 26.5}], "agreement": {"margin": 1.0, "all methods": {"on_each_member's_sign": {"agree": 2, "disagree": 0}, "on_each_pair's_order": {"agree": 1, "disagree": 0}}, "DD-PBE0 against HSE06": {"on_each_member's_sign": {"agree": 2, "disagree": 0}, "on_each_pair's_order": {"agree": 1, "disagree": 0}, "mean_difference": 1.4, "mean_absolute_difference_as_percent_of_the_mean_size": 5.2, "mean_absolute_difference_in_changes_between_members_as_percent_of_their_mean_size": 5.9}, "r²SCAN against HSE06": {"on_each_member's_sign": {"agree": 2, "disagree": 0}, "on_each_pair's_order": {"agree": 1, "disagree": 0}, "mean_difference": 0.1, "mean_absolute_difference_as_percent_of_the_mean_size": 0.4, "mean_absolute_difference_in_changes_between_members_as_percent_of_their_mean_size": 0.0}, "PBEsol against HSE06": {"on_each_member's_sign": {"agree": 2, "disagree": 0}, "on_each_pair's_order": {"agree": 1, "disagree": 0}, "mean_difference": -6.2, "mean_absolute_difference_as_percent_of_the_mean_size": 23.0, "mean_absolute_difference_in_changes_between_members_as_percent_of_their_mean_size": 31.8}}}]}